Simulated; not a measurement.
{"series": "The clean faces of RhAl in Pm-3m (221)", "what_changes": "the face and its ending", "about": "These values are gathered from the members' own records, and the series may have further members that aren't given here. A pair of members is compared in the methods that have both. The methods disagree on it if two put it in opposite orders, each by more than any stated margin, and it's otherwise too close to tell if one is within that margin. Signs are counted likewise. A percentage is null where the mean size is within the margin. Agreement between methods doesn't show that they're right.", "quantities": [{"quantity": "the surface energy, in J/m²", "methods_and_checks": ["Plane-wave PAW DFT, with no Hubbard U or spin–orbit coupling. rev-vdW-DF2 made the structures, and the other functionals are single points on those. Each energy had a search for lower electronic states, and is extrapolated to no smearing. optB88-vdW is close kin to rev-vdW-DF2, so their agreement shows little, and RPBE has no dispersion, which leaves layered and molecular crystals strained or unbound. Each slab is at least 12 Å thick, with the same ending on both sides and its middle held, and was shaken and relaxed in the face's smallest cell, so no larger reconstruction was searched. optB88-vdW and RPBE have spin on a slab only where rev-vdW-DF2 found a moment. Only up to nine faces with the smallest cells were tried, and none whose two sides can't be alike. Surface energies are at the middle of the range of chemical potentials, whose limits are where the film lies beside its neighbours among the solids that were calculated, by each functional's static energies. The indices are those of a cell with sides of 2.990, 2.990 and 2.990 Å. These surface energies and work functions haven't been checked against measurements."], "members": [{"member": "(110), whose outer planes as cut, with their depths in Å, are AlRh 0.0; AlRh 2.1; AlRh 4.2; AlRh 6.3", "rev-vdW-DF2": 1.97, "r²SCAN+rVV10": 2.27, "optB88-vdW": 1.82, "RPBE": 1.58}, {"member": "(210), ending 1, whose outer planes as cut, with their depths in Å, are Al 0.0; Rh 0.7; Al 1.3; Rh 2.0", "rev-vdW-DF2": 2.18, "r²SCAN+rVV10": 2.44, "optB88-vdW": 2.04, "RPBE": 1.87}, {"member": "(111), ending 1, whose outer planes as cut, with their depths in Å, are Al 0.0; Rh 0.9; Al 1.7; Rh 2.6", "rev-vdW-DF2": 2.21, "r²SCAN+rVV10": 2.53, "optB88-vdW": 2.06, "RPBE": 1.94}, {"member": "(211), whose outer planes as cut, with their depths in Å, are AlRh 0.0; AlRh 1.2; AlRh 2.4; AlRh 3.7", "rev-vdW-DF2": 2.26, "r²SCAN+rVV10": 2.57, "optB88-vdW": 2.09, "RPBE": 1.87}, {"member": "(210), ending 2, whose outer planes as cut, with their depths in Å, are Rh 0.0; Al 0.7; Rh 1.3; Al 2.0", "rev-vdW-DF2": 2.57, "r²SCAN+rVV10": 2.88, "optB88-vdW": 2.38, "RPBE": 2.08}, {"member": "(111), ending 2, whose outer planes as cut, with their depths in Å, are Rh 0.0; Al 0.9; Rh 1.7; Al 2.6", "rev-vdW-DF2": 2.64, "r²SCAN+rVV10": 2.98, "optB88-vdW": 2.44, "RPBE": 2.14}, {"member": "(100), ending 1, whose outer planes as cut, with their depths in Å, are Al 0.0; Rh 1.5; Al 3.0; Rh 4.5", "rev-vdW-DF2": 2.82, "r²SCAN+rVV10": 3.08, "optB88-vdW": 2.7, "RPBE": 2.54}, {"member": "(100), ending 2, whose outer planes as cut, with their depths in Å, are Rh 0.0; Al 1.5; Rh 3.0; Al 4.5", "rev-vdW-DF2": 3.14, "r²SCAN+rVV10": 3.44, "optB88-vdW": 2.92, "RPBE": 2.54}], "agreement": {"margin": 0.03, "all methods": {"on_each_member's_sign": {"agree": 8, "disagree": 0}, "on_each_pair's_order": {"agree": 24, "disagree": 1, "too_close_to_tell": 3}}, "r²SCAN+rVV10 against rev-vdW-DF2": {"on_each_member's_sign": {"agree": 8, "disagree": 0}, "on_each_pair's_order": {"agree": 27, "disagree": 0, "too_close_to_tell": 1}, "mean_difference": 0.3, "mean_absolute_difference_as_percent_of_the_mean_size": 12.1, "mean_absolute_difference_in_changes_between_members_as_percent_of_their_mean_size": 6.9}, "optB88-vdW against rev-vdW-DF2": {"on_each_member's_sign": {"agree": 8, "disagree": 0}, "on_each_pair's_order": {"agree": 26, "disagree": 0, "too_close_to_tell": 2}, "mean_difference": -0.167, "mean_absolute_difference_as_percent_of_the_mean_size": 6.8, "mean_absolute_difference_in_changes_between_members_as_percent_of_their_mean_size": 8.8}, "RPBE against rev-vdW-DF2": {"on_each_member's_sign": {"agree": 8, "disagree": 0}, "on_each_pair's_order": {"agree": 24, "disagree": 1, "too_close_to_tell": 3}, "mean_difference": -0.404, "mean_absolute_difference_as_percent_of_the_mean_size": 16.3, "mean_absolute_difference_in_changes_between_members_as_percent_of_their_mean_size": 30.4}}}]}